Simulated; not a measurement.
{"series": "Wet etching by water, helped by H₃PO₄, with 3 further water molecules: SiOH with three bridges to a siloxane cage", "what_changes": "the cage", "about": "These values are gathered from the members' own records, and the series may have further members that aren't given here. A pair of members is compared in the methods that have both. The methods disagree on it if two put it in opposite orders, each by more than any stated margin, and it's otherwise too close to tell if one is within that margin. Signs are counted likewise. A percentage is null where the mean size is within the margin. Agreement between methods doesn't show that they're right.", "quantities": [{"quantity": "the free-energy barrier at 25 °C, in kJ/mol, as the largest rise from the separate reactants, their complex or an intermediate", "methods_and_checks": ["Each cluster is a free molecule, whose name gives the bond that breaks after a dash, or as atoms 1 and 2 of its SMILES, and one step's rate isn't a film's etch rate. The functionals' values are def2-TZVPD single points by PySCF 2.15.1, in SMD water unless another continuum is named, on B3LYP-D4's structures, which a learned potential proposed, and with B3LYP-D4's vibrations. Any CCSD(T) is Psi4 1.11's DLPNO, with MP2's correction to the basis limit and ωB97M-V's solvation. The separate reactants are the cluster alone, and the etchant with its waters, each at 1 mol/L but for water, which is pure. Every method's barrier is along the path whose top is the lowest found by ωB97M-V, though it may start from a minimum beside that path, and every method's highest free energy is on that same path, which needn't be the lowest by the other methods. These calculations missed their check against measurements. ωB97M-V's barriers are 13 kJ/mol (17%) off on average for molecules in water, and order 49 of 53 clearly different pairs rightly, but its differences are about as far off as the measured ones are large. Against films' etch rates it's 27 kJ/mol (30%) off for Si, Ge and their compounds, and 44 (54%) too low for metals' oxides. It orders only 24 of 35 clear pairs of films rightly, and wrongly makes nitride faster than silica in dilute HF, and Ge slower than Si in H₂O₂.", "Water's own path also runs in such a bath, so a barrier above water's doesn't mean that this etchant slows the step."], "members": [{"member": "Si(OH)–O at a corner of the cage Si₄O₆, whose other corners bear H", "note": "Associative.", "ωB97M-V": 63.0, "PBE0-D3(BJ)": 57.7, "r²SCAN-D4": 53.0, "LC-ωPBE-D3(BJ)": 56.0, "ωB97M-V in C-PCM": 69.7}, {"member": "Si(OH)–O at a corner of the prism Si₆O₉, on the edge between its two triangles, whose other corners bear H", "note": "Associative.", "ωB97M-V": 102.6, "PBE0-D3(BJ)": 95.2, "r²SCAN-D4": 85.8, "LC-ωPBE-D3(BJ)": 97.2, "ωB97M-V in C-PCM": 108.6}, {"member": "Si(OH)–O at a bridgehead of the cage Si(OSiH₂O)₃SiH", "note": "Associative.", "ωB97M-V": 88.2, "PBE0-D3(BJ)": 83.6, "r²SCAN-D4": 75.1, "LC-ωPBE-D3(BJ)": 83.2}, {"member": "Si(OH)–O at a corner of the cube Si₈O₁₂, whose other corners bear H", "note": "Associative.", "ωB97M-V": 96.0, "PBE0-D3(BJ)": 92.1, "r²SCAN-D4": 84.7, "LC-ωPBE-D3(BJ)": 91.1, "ωB97M-V in C-PCM": 95.5}]}, {"quantity": "the path's highest free energy above the separate reactants at 25 °C, in kJ/mol", "methods_and_checks": ["Each cluster is a free molecule, whose name gives the bond that breaks after a dash, or as atoms 1 and 2 of its SMILES, and one step's rate isn't a film's etch rate. The functionals' values are def2-TZVPD single points by PySCF 2.15.1, in SMD water unless another continuum is named, on B3LYP-D4's structures, which a learned potential proposed, and with B3LYP-D4's vibrations. Any CCSD(T) is Psi4 1.11's DLPNO, with MP2's correction to the basis limit and ωB97M-V's solvation. The separate reactants are the cluster alone, and the etchant with its waters, each at 1 mol/L but for water, which is pure. Every method's barrier is along the path whose top is the lowest found by ωB97M-V, though it may start from a minimum beside that path, and every method's highest free energy is on that same path, which needn't be the lowest by the other methods. These calculations missed their check against measurements. ωB97M-V's barriers are 13 kJ/mol (17%) off on average for molecules in water, and order 49 of 53 clearly different pairs rightly, but its differences are about as far off as the measured ones are large. Against films' etch rates it's 27 kJ/mol (30%) off for Si, Ge and their compounds, and 44 (54%) too low for metals' oxides. It orders only 24 of 35 clear pairs of films rightly, and wrongly makes nitride faster than silica in dilute HF, and Ge slower than Si in H₂O₂.", "Water's own path also runs in such a bath, so a barrier above water's doesn't mean that this etchant slows the step."], "members": [{"member": "Si(OH)–O at a corner of the cage Si₄O₆, whose other corners bear H", "ωB97M-V": 63.0, "PBE0-D3(BJ)": 57.7, "r²SCAN-D4": 53.0, "LC-ωPBE-D3(BJ)": 56.0, "ωB97M-V in C-PCM": 69.7}, {"member": "Si(OH)–O at a corner of the prism Si₆O₉, on the edge between its two triangles, whose other corners bear H", "ωB97M-V": 102.6, "PBE0-D3(BJ)": 95.2, "r²SCAN-D4": 85.8, "LC-ωPBE-D3(BJ)": 97.2, "ωB97M-V in C-PCM": 108.6}, {"member": "Si(OH)–O at a bridgehead of the cage Si(OSiH₂O)₃SiH", "ωB97M-V": 88.2, "PBE0-D3(BJ)": 83.6, "r²SCAN-D4": 75.1, "LC-ωPBE-D3(BJ)": 83.2}, {"member": "Si(OH)–O at a corner of the cube Si₈O₁₂, whose other corners bear H", "ωB97M-V": 96.0, "PBE0-D3(BJ)": 92.1, "r²SCAN-D4": 84.7, "LC-ωPBE-D3(BJ)": 91.1, "ωB97M-V in C-PCM": 95.5}]}]}